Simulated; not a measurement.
{"series": "Diffusion of Ga along grain boundaries of Ru (hcp)", "what_changes": "the boundary", "about": "These values are gathered from the members' own records, and the series may have further members that aren't given here. A pair of members is compared in the methods that have both. The methods disagree on it if two put it in opposite orders, each by more than any stated margin, and it's otherwise too close to tell if one is within that margin. Signs are counted likewise. A percentage is null where the mean size is within the margin. Agreement between methods doesn't show that they're right.", "quantities": [{"quantity": "activation energy in the easiest direction, in eV", "methods_and_checks": ["r²SCAN forms and saddles in the DFT code, from a learned potential's search, with the other methods as single points on those structures, scaled to their own lattices. They're at 0 K, with one defect in a small periodic cell. Each activation energy counts from the lowest state in its own cell, so a boundary that binds the mover can have a higher one than the crystal and still carry more. H, B, C, N and O were made to travel only as interstitials. This sort missed its lab check, of activation energies in metals. Differences between guests in one metal were off by 0.41 eV, or 148% of their measured size. Differences between metals' self-diffusion were off by 0.50 eV, or 54% of their measured size. Most guests' measurements are of the triple product, which includes segregation, and were compared with the route's top over the guest in the perfect crystal. The median of three of our higher-energy boundaries stood for a polycrystal. Each was taken in its easiest direction, though a real polycrystal needs the harder ones too."], "members": [{"member": "(10-11)[1-210] symmetric tilt boundary", "r²SCAN": 3.79, "PBEsol": 4.02, "RPBE": 3.52}, {"member": "(11-22)[1-100] symmetric tilt boundary", "r²SCAN": 3.54, "PBEsol": 3.76, "RPBE": 3.3}, {"member": "(10-12)[1-210] symmetric tilt boundary", "r²SCAN": 3.51, "PBEsol": 3.7, "RPBE": 3.25}, {"member": "(11-21)[1-100] symmetric tilt boundary", "r²SCAN": 3.15, "PBEsol": 3.34, "RPBE": 2.94}, {"member": "Σ7 (21-30)[0001] symmetric tilt boundary", "note": "For Ga as an interstitial, or on a site beside an interstitial Ru atom, at the boundary: in this narrow cell it can travel through its periodic image, by a closed row of displaced atoms or by leaving a part of itself behind, which is no lone defect's route. Such forms, and the hops whose proposed paths do so, were set aside. For Ga as an interstitial, or on a site beside an interstitial Ru atom, at the boundary: its highest hop along [0001] moves 3 atoms at once, by 6.3 Å in all, in a cell only 8.3 Å wide, so its barrier may depend on that width.", "r²SCAN": 2.39, "PBEsol": 2.6, "RPBE": 2.27}], "agreement": {"margin": 0.05, "all methods": {"on_each_member's_sign": {"agree": 5, "disagree": 0}, "on_each_pair's_order": {"agree": 9, "disagree": 0, "too_close_to_tell": 1}}, "PBEsol against r²SCAN": {"on_each_member's_sign": {"agree": 5, "disagree": 0}, "on_each_pair's_order": {"agree": 9, "disagree": 0, "too_close_to_tell": 1}, "mean_difference": 0.208, "mean_absolute_difference_as_percent_of_the_mean_size": 6.3, "mean_absolute_difference_in_changes_between_members_as_percent_of_their_mean_size": 3.4}, "RPBE against r²SCAN": {"on_each_member's_sign": {"agree": 5, "disagree": 0}, "on_each_pair's_order": {"agree": 9, "disagree": 0, "too_close_to_tell": 1}, "mean_difference": -0.22, "mean_absolute_difference_as_percent_of_the_mean_size": 6.7, "mean_absolute_difference_in_changes_between_members_as_percent_of_their_mean_size": 11.0}}}, {"quantity": "segregation energy of the lowest state, in eV (negative where it's bound)", "methods_and_checks": ["r²SCAN forms and saddles in the DFT code, from a learned potential's search, with the other methods as single points on those structures, scaled to their own lattices. They're at 0 K, with one defect in a small periodic cell. Each activation energy counts from the lowest state in its own cell, so a boundary that binds the mover can have a higher one than the crystal and still carry more. H, B, C, N and O were made to travel only as interstitials. This sort missed its lab check, of activation energies in metals. Differences between guests in one metal were off by 0.41 eV, or 148% of their measured size. Differences between metals' self-diffusion were off by 0.50 eV, or 54% of their measured size. Most guests' measurements are of the triple product, which includes segregation, and were compared with the route's top over the guest in the perfect crystal. The median of three of our higher-energy boundaries stood for a polycrystal. Each was taken in its easiest direction, though a real polycrystal needs the harder ones too."], "members": [{"member": "(10-11)[1-210] symmetric tilt boundary", "r²SCAN": -0.59, "PBEsol": -0.6, "RPBE": -0.52}, {"member": "(11-22)[1-100] symmetric tilt boundary"}, {"member": "(10-12)[1-210] symmetric tilt boundary", "r²SCAN": -0.64, "PBEsol": -0.66, "RPBE": -0.56}, {"member": "(11-21)[1-100] symmetric tilt boundary"}, {"member": "Σ7 (21-30)[0001] symmetric tilt boundary", "note": "For Ga as an interstitial, or on a site beside an interstitial Ru atom, at the boundary: in this narrow cell it can travel through its periodic image, by a closed row of displaced atoms or by leaving a part of itself behind, which is no lone defect's route. Such forms, and the hops whose proposed paths do so, were set aside. For Ga as an interstitial, or on a site beside an interstitial Ru atom, at the boundary: its highest hop along [0001] moves 3 atoms at once, by 6.3 Å in all, in a cell only 8.3 Å wide, so its barrier may depend on that width.", "r²SCAN": -0.88, "PBEsol": -0.96, "RPBE": -0.81}]}, {"quantity": "activation energy in the easiest direction less the perfect crystal's, in eV", "methods_and_checks": ["r²SCAN forms and saddles in the DFT code, from a learned potential's search, with the other methods as single points on those structures, scaled to their own lattices. They're at 0 K, with one defect in a small periodic cell. Each activation energy counts from the lowest state in its own cell, so a boundary that binds the mover can have a higher one than the crystal and still carry more. H, B, C, N and O were made to travel only as interstitials. This sort missed its lab check, of activation energies in metals. Differences between guests in one metal were off by 0.41 eV, or 148% of their measured size. Differences between metals' self-diffusion were off by 0.50 eV, or 54% of their measured size. Most guests' measurements are of the triple product, which includes segregation, and were compared with the route's top over the guest in the perfect crystal. The median of three of our higher-energy boundaries stood for a polycrystal. Each was taken in its easiest direction, though a real polycrystal needs the harder ones too."], "members": [{"member": "(10-11)[1-210] symmetric tilt boundary", "r²SCAN": -0.87, "PBEsol": -0.91, "RPBE": -0.83}, {"member": "(11-22)[1-100] symmetric tilt boundary", "r²SCAN": -1.12, "PBEsol": -1.18, "RPBE": -1.06}, {"member": "(10-12)[1-210] symmetric tilt boundary", "r²SCAN": -1.15, "PBEsol": -1.24, "RPBE": -1.1}, {"member": "(11-21)[1-100] symmetric tilt boundary", "r²SCAN": -1.51, "PBEsol": -1.59, "RPBE": -1.41}, {"member": "Σ7 (21-30)[0001] symmetric tilt boundary", "note": "For Ga as an interstitial, or on a site beside an interstitial Ru atom, at the boundary: in this narrow cell it can travel through its periodic image, by a closed row of displaced atoms or by leaving a part of itself behind, which is no lone defect's route. Such forms, and the hops whose proposed paths do so, were set aside. For Ga as an interstitial, or on a site beside an interstitial Ru atom, at the boundary: its highest hop along [0001] moves 3 atoms at once, by 6.3 Å in all, in a cell only 8.3 Å wide, so its barrier may depend on that width.", "r²SCAN": -2.27, "PBEsol": -2.33, "RPBE": -2.09}], "agreement": {"margin": 0.05, "all methods": {"on_each_member's_sign": {"agree": 5, "disagree": 0}, "on_each_pair's_order": {"agree": 9, "disagree": 0, "too_close_to_tell": 1}}, "PBEsol against r²SCAN": {"on_each_member's_sign": {"agree": 5, "disagree": 0}, "on_each_pair's_order": {"agree": 9, "disagree": 0, "too_close_to_tell": 1}, "mean_difference": -0.066, "mean_absolute_difference_as_percent_of_the_mean_size": 4.8, "mean_absolute_difference_in_changes_between_members_as_percent_of_their_mean_size": 3.8}, "RPBE against r²SCAN": {"on_each_member's_sign": {"agree": 5, "disagree": 0}, "on_each_pair's_order": {"agree": 9, "disagree": 0, "too_close_to_tell": 1}, "mean_difference": 0.086, "mean_absolute_difference_as_percent_of_the_mean_size": 6.2, "mean_absolute_difference_in_changes_between_members_as_percent_of_their_mean_size": 10.3}}}, {"quantity": "activation energy of that mover's dilute flux in the easiest direction less the perfect crystal's, in eV (with the segregation energy counted)", "methods_and_checks": ["r²SCAN forms and saddles in the DFT code, from a learned potential's search, with the other methods as single points on those structures, scaled to their own lattices. They're at 0 K, with one defect in a small periodic cell. Each activation energy counts from the lowest state in its own cell, so a boundary that binds the mover can have a higher one than the crystal and still carry more. H, B, C, N and O were made to travel only as interstitials. This sort missed its lab check, of activation energies in metals. Differences between guests in one metal were off by 0.41 eV, or 148% of their measured size. Differences between metals' self-diffusion were off by 0.50 eV, or 54% of their measured size. Most guests' measurements are of the triple product, which includes segregation, and were compared with the route's top over the guest in the perfect crystal. The median of three of our higher-energy boundaries stood for a polycrystal. Each was taken in its easiest direction, though a real polycrystal needs the harder ones too."], "members": [{"member": "(10-11)[1-210] symmetric tilt boundary", "r²SCAN": -1.46, "PBEsol": -1.51, "RPBE": -1.35}, {"member": "(11-22)[1-100] symmetric tilt boundary", "r²SCAN": -1.47, "PBEsol": -1.54, "RPBE": -1.39}, {"member": "(10-12)[1-210] symmetric tilt boundary", "r²SCAN": -1.79, "PBEsol": -1.9, "RPBE": -1.66}, {"member": "(11-21)[1-100] symmetric tilt boundary", "r²SCAN": -2.13, "PBEsol": -2.24, "RPBE": -1.99}, {"member": "Σ7 (21-30)[0001] symmetric tilt boundary", "note": "For Ga as an interstitial, or on a site beside an interstitial Ru atom, at the boundary: in this narrow cell it can travel through its periodic image, by a closed row of displaced atoms or by leaving a part of itself behind, which is no lone defect's route. Such forms, and the hops whose proposed paths do so, were set aside. For Ga as an interstitial, or on a site beside an interstitial Ru atom, at the boundary: its highest hop along [0001] moves 3 atoms at once, by 6.3 Å in all, in a cell only 8.3 Å wide, so its barrier may depend on that width.", "r²SCAN": -3.15, "PBEsol": -3.29, "RPBE": -2.9}], "agreement": {"margin": 0.05, "all methods": {"on_each_member's_sign": {"agree": 5, "disagree": 0}, "on_each_pair's_order": {"agree": 9, "disagree": 0, "too_close_to_tell": 1}}, "PBEsol against r²SCAN": {"on_each_member's_sign": {"agree": 5, "disagree": 0}, "on_each_pair's_order": {"agree": 9, "disagree": 0, "too_close_to_tell": 1}, "mean_difference": -0.096, "mean_absolute_difference_as_percent_of_the_mean_size": 4.8, "mean_absolute_difference_in_changes_between_members_as_percent_of_their_mean_size": 5.4}, "RPBE against r²SCAN": {"on_each_member's_sign": {"agree": 5, "disagree": 0}, "on_each_pair's_order": {"agree": 9, "disagree": 0, "too_close_to_tell": 1}, "mean_difference": 0.142, "mean_absolute_difference_as_percent_of_the_mean_size": 7.1, "mean_absolute_difference_in_changes_between_members_as_percent_of_their_mean_size": 9.2}}}]}